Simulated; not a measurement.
{"formula": "Zr3Mn2Ag", "space_group": "P4/mmm", "property": "plasma frequency and Fermi velocity", "method": {"name": "r²SCAN", "program": "The DFT code and BoltzTraP2 26.3.1", "known_error": "In our tests on 28 metals, its plasma frequencies missed the measured ones by 13% in the median and were mostly too high, most of all in the magnets Fe and FeSn, at 1.7 and 2.6 times the measured."}, "notes": ["BoltzTraP2 interpolated the bands from 432 irreducible k-points. The sums over the Fermi surface are at 300 K, without spin–orbit coupling. The plasma frequency is Drude's, unscreened. All electrons are taken to have one mean free path λ, which isn't calculated. Correlations that make electrons heavier are left out.", "These are the figures of the magnetic order that is given, and can change much with that order.", "The remaining notes are on the crystal's structure and ground state.", "r²SCAN can give a metal moments that are too large, or that the real one lacks, and can choose the wrong order.", "r²SCAN's large moments on Mn made several metals' volumes over 5% too large in our tests."], "caution": "The crystal's structure or ground state is in some doubt; see the notes after the results.", "structure": {"cell": {"a": 3.11, "c": 11.988}, "sites": [["Zr", "1a", 0, 0, 0], ["Zr", "2g", 0, 0, 0.3234], ["Mn", "2h", 0.5, 0.5, 0.1652], ["Ag", "1d", 0.5, 0.5, 0.5]], "relaxed_in": "r²SCAN", "starting_structure": "a guess, made by putting other elements into a known structure and scaling its cell"}, "values": {"plasma_frequency_eV": 4.65, "rms_fermi_velocity_1e5_m_per_s": 4.66, "resistivity_times_mean_free_path_1e-16_ohm_m2": 11.3, "lowest_plasma_frequency_eV": 4.13, "highest_plasma_frequency_eV": 4.89, "resistivity_times_mean_free_path_along_best_axis_1e-16_ohm_m2": 10.0, "resistivity_times_mean_free_path_along_worst_axis_1e-16_ohm_m2": 15.1, "spin_polarisation_of_current_percent": 29}, "ground_state": {"method": "r²SCAN", "program": "dft", "energy_above_hull_meV_per_atom": 91, "magnetic_order": "ferrimagnetic", "kind_of_order_is_decided_in_this_method": false}, "notes_on_the_results": {"notes": ["The plasma frequency is 4.89 eV in the ab plane and 4.13 along c, with a root mean square of 4.65.", "The resistivity times λ is 10.0 × 10⁻¹⁶ Ω m² in the ab plane and 15.1 along c, with a harmonic mean of 11.3.", "The mean plasma frequency is 3.73 eV for the majority spin and 2.78 eV for the minority spin, which add in squares. In these sums the two spins have 0.38 and 0.35 states per eV and atom, with root-mean-square velocities of 5.17 and 4.03 × 10⁵ m/s. With one relaxation time, the current's spin polarisation is 29%, in favour of the majority spin.", "The remaining notes are on the crystal's structure and ground state.", "The crystal's relaxation moved far from the starting structure.", "The magnetic order is undecided, since the lowest states are too close to rank with confidence."]}, "run_times": {"this_property": ["r²SCAN single point with band energies, 5 runs (6 atoms, 784 k-points, spin-polarised): from 12 s (bands at 180 k-points) to 22 s (bands at 320 k-points) on 16 vCPUs (AMD EPYC), summing to 90 s.", "BoltzTraP2, band interpolation and Boltzmann transport, 3 runs (6 atoms, 11 bands): from 11 s (84 irreducible k-points) to 15 s (432 irreducible k-points) on 4 vCPUs (AMD EPYC), summing to 37 s.", "Together these used 26 vCPU-minutes."]}}